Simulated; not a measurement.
{"property": "local vibrational modes of a defect", "host": "silicon", "formula": "Si", "defect": "an interstitial C paired with an interstitial H", "symbol": "C_i–H_i", "charge": "0", "space_group_of_the_host": "Fd-3m", "series": ["Local modes of an interstitial H paired with another defect, in silicon", "Local modes of C_i–H_i in silicon, by charge", "Local modes of C_i–H_i(0) across hosts"], "method": "Every value is calculated by DFT, and not measured, in the plane-wave PAW program VASP 6.6.1, and is in the meta-GGA r²SCAN unless it's under another method's name. The cell has 216 sites, on the lattice of r²SCAN in our DFT code, with one mean-value k-point, a cutoff of 500 eV and the PAW files C_GW_new, H_GW and Si. Each run began with a rough one in PBEsol. The form and spin that it starts from were the lowest at this charge in HSE06, in a search of many sites, shapes and spins in our DFT code, on an earlier build, in which this charge is stable for some Fermi levels. That leaves out states whose carrier spreads into the host's bands. Such a search misses a lower form in about 4% of cases. r²SCAN relaxed that start, and moved each light atom (H#2 and C#1) by ±0.02 Å along three axes. The other force constants began as the perfect supercell's in r²SCAN, with guessed springs for new bonds. Those that a local mode needs were then calculated, by further moves along it, until at least 95% of it lay along calculated moves. That analysis is by our own code. To compare methods, r²SCAN, the screened hybrid HSE06 and the GGAs PBEsol and RPBE were each set to relax the defect in a cell of 64 sites with one k-point, and to move it there along the highest of those modes, up to three (only the highest of a degenerate set), allowing for a small change in their shape. All keep that one lattice. Each method's own would change its values. A stretch's anharmonic levels solve Schrödinger's equation on r²SCAN's curve along that mode alone. That leaves out its coupling to bends, rotation and the neighbours' own motion, which matters most for H between two atoms or in a strong hydrogen bond. There is no dispersion term, spin–orbit coupling, temperature or zero-point expansion of the lattice.", "lab_check": "For modes of H, r²SCAN passed a check against 43 measured lines, mostly stretches, in Si, Ge, III–V and II–VI compounds and oxides. Taking the anharmonic fundamental where one is given, it was 3.3% off on average and 12% at worst, and its changes between defects in one host were 15% off, with the right sign in all 61 that were over 3%. Ten of those stretches have only a harmonic value, which was 5% too high on average. With the same anharmonic shifts, HSE06 was about 4% off (mostly too high), PBEsol 6% (mostly too low) and RPBE 3%. For modes of heavier atoms, r²SCAN passed a check against 45 measured lines in semiconductors, with none in an oxide. It found no mode for one. Its harmonic values of the rest were 2.0% off on average and 9% at worst, and its changes between defects in one host were 8% off, with the right sign in 269 of the 270 that were over 3%. HSE06 was about 2% off, and PBEsol and RPBE 3 to 4% too low. Over both H and heavier atoms, 45 isotope shifts were 4.6% off. Most of the measured lines were read in abstracts, reviews and tables, and no mode in a gap of the host's bands was among them.", "known_error": "In four defects in silicon, a 2×2×2 k-mesh changed the local modes in this cell by at most 1.3%. But it changed the two of H beside Pt by 6% and 25%, and H beside Ag didn't converge on it, so a defect with a deep level and a soft bond can be much further off. Harder PAW files at 950 eV changed 115 defects' modes by 0.5% on average and 7% at most. Moving every atom changed three defects' by at most 0.2%. A mode near a band's edge can count as local in one cell and not in another, and one can be missed if it's weakly localised, above all in a gap, or if it lies mostly on a displaced neighbour. Under 1,000 cm⁻¹ HSE06's values, which come from its forces, are now and then rough. ", "definitions": "A local mode here lies outside the perfect crystal's phonon bands (over 1% above their top, or in a gap and 2.5% clear of them), and has at least 30% of its kinetic energy on the light atoms and their neighbours. The defect's other atoms may have modes of their own, which are given apart, and only where they were calculated and lie over 2% above the bands. The point group is that of the atoms within about 3 Å of the defect, to 0.05 Å. Modes that it makes degenerate are given as one, at their mean, since the cell's shape and its k-points can split them, and can lower the point group too. Wavenumbers are harmonic unless they're called anharmonic, and are for each element's commonest isotope. Whether a mode shows in infrared absorption or Raman scattering isn't calculated. A light atom's force constants and own wavenumbers are with every other atom held, along its three principal axes, and aren't lines of a spectrum. Its quartiles are those of the wavenumbers among which its kinetic energy along that axis is shared once all atoms move. Inside the host's bands these are rough, since they rest mostly on the perfect crystal's force constants, and are no sharp lines. A small v is a vacancy.", "structure_in_r²SCAN": {"shape": "One C lies between the sites, with 1 H at 1.10 Å and 3 Si at 1.83 to 1.91 Å. One H lies between the sites, with 1 C at 1.10 Å and 6 Si at 2.32 to 2.70 Å. Those two atoms are 1.10 Å apart. Of the host's other atoms, these have drawn apart: Si–Si from 2.36 to 3.15 Å.", "point_group": "C1", "atoms_Å": {"C#1": "0.000 0.000 0.000", "H#2": "0.773 0.781 -0.049", "Si#3": "-0.458 0.042 1.776", "Si#4": "1.015 -1.503 -0.538", "Si#5": "-1.502 1.025 -0.583", "Si#6": "1.226 1.260 2.713", "Si#7": "-0.291 -2.994 -1.749", "Si#8": "-1.703 -1.685 2.587"}, "largest_force_left_eV/Å": 0.009}, "electrons_in_r²SCAN": {"net_spin_μB": 1, "moments_in_the_atoms'_spheres_μB": {"Si#3": 0.18}, "least_gap_within_one_spin_at_the_k_point_eV": 0.68, "energies_of_other_net_spins_above_it_unrelaxed_with_64_sites_and_one_k_point_eV": {"3 μB": 1.31}}, "top_of_the_host's_phonon_bands_in_r²SCAN": "519 cm⁻¹, from the force constants of a perfect cell of 216 sites.", "local_modes": [{"r²SCAN_wavenumber_cm⁻¹": 2946, "degeneracy": 1, "lies": "467% above the host's phonon bands", "motion": "It mainly stretches C#1–H#2.", "shares_of_its_kinetic_energy": {"H#2": 0.93, "C#1": 0.07}, "moves_for_a_longest_of_1": {"C#1": "-0.06 -0.06 0.01", "H#2": "0.70 0.71 -0.05"}, "changes_of_bonds_with_those_moves": {"C#1–H#2": 1.08}, "direction_of_H#2's_move": "3° from a ⟨110⟩ direction", "isotopes_in_r²SCAN": [{"change": "D in place of H at H#2", "wavenumber_cm⁻¹": 2159, "shift_cm⁻¹": -786.1, "ratio_of_H's_to_D's": 1.364}, {"change": "¹³C in place of ¹²C at C#1", "wavenumber_cm⁻¹": 2937, "shift_cm⁻¹": -8.3}], "anharmonic_in_r²SCAN": {"fundamental_cm⁻¹": 2796, "change_from_the_harmonic_%": -5.1, "first_overtone_cm⁻¹": 5435, "fundamental_with_D_cm⁻¹": 2080, "ratio_of_H's_to_D's": 1.344, "change_in_C#1–H#2_in_Å_and_energy_in_eV": ["-0.282 2.204", "-0.141 0.397", "0.000 0.000", "0.141 0.224", "0.282 0.683", "0.424 1.181", "0.565 1.628"]}, "by_method_with_64_sites_and_one_k_point_cm⁻¹": {"r²SCAN": 2968, "HSE06": 2976, "PBEsol": 2823, "RPBE": 2889}, "methods'_range_as_%_of_their_mean": 5.2}, {"r²SCAN_wavenumber_cm⁻¹": 1082, "degeneracy": 1, "lies": "108% above the host's phonon bands", "motion": "H#2 moves across its bond to C#1: a bend, or wag.", "shares_of_its_kinetic_energy": {"H#2": 0.91, "C#1": 0.08}, "moves_for_a_longest_of_1": {"C#1": "-0.06 0.06 0.03", "H#2": "0.68 -0.69 -0.22"}, "direction_of_H#2's_move": "13° from a ⟨110⟩ direction", "isotopes_in_r²SCAN": [{"change": "D in place of H at H#2", "no_value": "It then mixes with other modes, or no longer counts as local."}, {"change": "¹³C in place of ¹²C at C#1", "wavenumber_cm⁻¹": 1079, "shift_cm⁻¹": -3.2}], "by_method_with_64_sites_and_one_k_point_cm⁻¹": {"r²SCAN": 1096, "HSE06": 1099, "PBEsol": 1029, "RPBE": 1062}, "methods'_range_as_%_of_their_mean": 6.5}, {"r²SCAN_wavenumber_cm⁻¹": 960, "degeneracy": 1, "lies": "85% above the host's phonon bands", "motion": "H#2 moves across its bond to C#1: a bend, or wag.", "shares_of_its_kinetic_energy": {"H#2": 0.9, "C#1": 0.08}, "moves_for_a_longest_of_1": {"C#1": "-0.01 0.00 -0.09", "H#2": "0.21 -0.14 0.97"}, "direction_of_H#2's_move": "15° from a ⟨100⟩ direction", "isotopes_in_r²SCAN": [{"change": "D in place of H at H#2", "no_value": "It then mixes with other modes, or no longer counts as local."}, {"change": "¹³C in place of ¹²C at C#1", "wavenumber_cm⁻¹": 957, "shift_cm⁻¹": -2.7}], "by_method_with_64_sites_and_one_k_point_cm⁻¹": {"r²SCAN": 944, "HSE06": 950, "PBEsol": 878, "RPBE": 903}, "methods'_range_as_%_of_their_mean": 7.8}, {"r²SCAN_wavenumber_cm⁻¹": 823, "degeneracy": 1, "lies": "58% above the host's phonon bands", "shares_of_its_kinetic_energy": {"C#1": 0.69, "Si#3": 0.14, "H#2": 0.08, "Si#4": 0.06, "Si#5": 0.03}, "moves_for_a_longest_of_1": {"C#1": "0.49 -0.42 -0.55", "H#2": "0.51 -0.45 -0.74", "Si#3": "-0.06 -0.02 0.24", "Si#4": "-0.07 0.14 0.05", "Si#5": "-0.09 0.06 -0.04"}, "changes_of_bonds_with_those_moves": {"C#1–Si#3": 0.91, "C#1–Si#4": -0.91, "C#1–Si#5": 0.55}, "direction_of_C#1's_move": "6° from a ⟨111⟩ direction", "isotopes_in_r²SCAN": [{"change": "D in place of H at H#2", "no_value": "It then mixes with other modes, or no longer counts as local."}, {"change": "¹³C in place of ¹²C at C#1", "wavenumber_cm⁻¹": 800, "shift_cm⁻¹": -22.4}, {"change": "³⁰Si in place of ²⁸Si at Si#3", "wavenumber_cm⁻¹": 819, "shift_cm⁻¹": -3.8}]}, {"r²SCAN_wavenumber_cm⁻¹": 725, "degeneracy": 1, "lies": "40% above the host's phonon bands", "shares_of_its_kinetic_energy": {"C#1": 0.69, "Si#3": 0.13, "Si#5": 0.08, "Si#4": 0.05, "H#2": 0.04}, "moves_for_a_longest_of_1": {"C#1": "0.43 -0.56 0.71", "H#2": "0.34 -0.49 0.60", "Si#3": "0.09 0.03 -0.27", "Si#4": "-0.09 0.15 0.04", "Si#5": "-0.18 0.09 -0.10"}, "changes_of_bonds_with_those_moves": {"C#1–Si#3": -0.85, "C#1–Si#4": -0.65, "C#1–Si#5": 1.07}, "direction_of_C#1's_move": "12° from a ⟨111⟩ direction", "isotopes_in_r²SCAN": [{"change": "D in place of H at H#2", "no_value": "It then mixes with other modes, or no longer counts as local."}, {"change": "¹³C in place of ¹²C at C#1", "wavenumber_cm⁻¹": 706, "shift_cm⁻¹": -19.6}]}, {"r²SCAN_wavenumber_cm⁻¹": 554, "degeneracy": 1, "lies": "7% above the host's phonon bands", "shares_of_its_kinetic_energy": {"Si#3": 0.29, "Si#8": 0.15, "C#1": 0.13, "Si#5": 0.11, "Si#4": 0.1, "Si#6": 0.09, "Si#7": 0.03}, "moves_for_a_longest_of_1": {"C#1": "0.61 0.54 0.29", "H#2": "0.53 0.56 0.63", "Si#3": "-0.57 -0.59 0.06", "Si#4": "-0.12 -0.45 -0.14", "Si#5": "-0.47 -0.14 -0.16", "Si#6": "0.42 0.16 0.05", "Si#7": "0.18 0.14 0.10", "Si#8": "0.25 0.53 -0.04"}, "changes_of_bonds_with_those_moves": {"C#1–Si#4": 0.52, "C#1–Si#5": 0.62}, "isotopes_in_r²SCAN": [{"change": "¹³C in place of ¹²C at C#1", "wavenumber_cm⁻¹": 551, "shift_cm⁻¹": -2.6}]}, {"r²SCAN_wavenumber_cm⁻¹": 534, "degeneracy": 1, "lies": "3% above the host's phonon bands", "motion": "It's mostly a motion of other atoms, with under a tenth of its kinetic energy on H#2 and C#1.", "shares_of_its_kinetic_energy": {"Si#3": 0.18, "Si#4": 0.13, "Si#5": 0.12, "Si#6": 0.11, "Si#8": 0.08, "Si#7": 0.06, "C#1": 0.06}, "moves_for_a_longest_of_1": {"C#1": "0.51 0.50 0.07", "H#2": "0.44 0.46 -0.77", "Si#3": "0.51 0.55 0.32", "Si#4": "-0.21 -0.61 -0.27", "Si#5": "-0.57 -0.26 -0.21", "Si#6": "-0.57 -0.18 -0.25", "Si#7": "0.28 0.31 0.24", "Si#8": "-0.25 -0.50 0.02"}, "changes_of_bonds_with_those_moves": {"C#1–Si#3": 0.24, "C#1–Si#4": 0.59, "C#1–Si#5": 0.52}, "isotopes_in_r²SCAN": [{"change": "¹³C in place of ¹²C at C#1", "wavenumber_cm⁻¹": 533, "shift_cm⁻¹": -1.3}]}], "light_atoms_in_r²SCAN": [{"atom": "H#2", "neighbours_Å": {"C#1": 1.1}, "principal_axes": [{"axis": "-0.70 -0.71 0.05", "force_constant_eV/Å²": 29.9, "own_wavenumber_cm⁻¹": 2839, "quartiles_cm⁻¹": [2950, 2950, 2950]}, {"axis": "-0.68 0.70 0.21", "force_constant_eV/Å²": 4.11, "own_wavenumber_cm⁻¹": 1053, "quartiles_cm⁻¹": [1080, 1080, 1080]}, {"axis": "0.19 -0.11 0.98", "force_constant_eV/Å²": 3.22, "own_wavenumber_cm⁻¹": 933, "quartiles_cm⁻¹": [960, 960, 960]}], "harmonic_zero_point_energy_saved_by_D_meV": 85}, {"atom": "C#1", "neighbours_Å": {"H#2": 1.1, "Si#3": 1.835, "Si#4": 1.892, "Si#5": 1.909}, "principal_axes": [{"axis": "-0.72 -0.67 0.17", "force_constant_eV/Å²": 35.5, "own_wavenumber_cm⁻¹": 897, "quartiles_cm⁻¹": [360, 410, 530]}, {"axis": "0.51 -0.68 -0.53", "force_constant_eV/Å²": 25.9, "own_wavenumber_cm⁻¹": 766, "quartiles_cm⁻¹": [730, 820, 820]}, {"axis": "-0.47 0.30 -0.83", "force_constant_eV/Å²": 19.2, "own_wavenumber_cm⁻¹": 660, "quartiles_cm⁻¹": [490, 730, 730]}]}], "bonds_by_method_with_64_sites_and_one_k_point_Å": {"C#1–H#2": {"r²SCAN": 1.098, "HSE06": 1.1, "PBEsol": 1.116, "RPBE": 1.106}}, "host_crystal": {"primitive_cell_Å": ["0.0000 2.7221 -2.7221", "-2.7221 -2.7221 0.0000", "0.0000 2.7221 2.7221"], "supercell_matrices": {"216 sites": [[-3, -6, -3], [-3, 0, 3], [-3, 0, -3]], "64 sites": [[-2, -4, -2], [-2, 0, 2], [-2, 0, -2]]}}, "run_times": ["r²SCAN relaxation, force constants and local modes, in VASP, in the main cell (218 atoms): 14,606 s on 32 vCPUs (AMD EPYC).", "r²SCAN relaxation and displacements, in VASP, in the small cell (66 atoms): 484 s on 16 vCPUs (AMD EPYC).", "HSE06 relaxation and displacements, in VASP, in the small cell (66 atoms): 804 s on 32 vCPUs (AMD EPYC).", "PBEsol relaxation and displacements, in VASP, in the small cell (66 atoms): 370 s on 16 vCPUs (AMD EPYC).", "RPBE relaxation and displacements, in VASP, in the small cell (66 atoms): 349 s on 16 vCPUs (AMD EPYC).", "r²SCAN single point at another spin, in VASP, in the small cell (66 atoms): 84 s on 16 vCPUs (AMD EPYC)."]}